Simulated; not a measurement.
{"formula": "Ba5ScTi4O15", "space_group": "Cm", "property": "orbital make-up of the electronic states", "method": {"name": "r²SCAN, with Löwdin's projections of the states", "program": "our DFT code", "known_error": "In our tests on 61 crystals, our DFT code and VASP agreed within 0.05 eV on a centre and 1 point on a share nine times in ten, but another choice of orbitals often changes a share by 10 to 60% of itself, and typically moves a centre by 0.1 eV, or by 0.3 for an early metal's d and 0.7 for a metal's p."}, "notes": ["Our DFT code projects the states on free atoms' orbitals, made orthogonal by Löwdin's method, and our own script averages over energy, so counts and shares are approximate.", "A shell's centre is the mean energy of the middle 80% of its filled states, over all its element's atoms, and its marks are the means around their 10% and 90% points. Its count includes its share of the bonds, so a formally empty shell has one too.", "What a shell has below the lowest energy that is counted, as in the 2s bands of N, O and F, is left out, so its count can be short.", "Energies are from the Fermi level, and states are counted down to −12 eV, or −17 for Ba 5p. A shell may have gaps between its marks, so its centre is a mean and needn't be a level. Weight in a distant band can pull a mark far out, and the centre too.", "Densities of states are of both spins, and are converged to about 5%, except beside narrow peaks and in dips. Those at the Fermi level are averaged over about 0.1 eV, so beside a steep edge they take in its tail.", "The rest of the states lies in shells that aren't named, such as most elements' outer s, or in no orbital, as between the atoms. Most metals' empty p shells aren't projected on, so their neighbours' counts and shares take in part of that weight.", "The empty d shell of Ba is projected on for the shares, and not for the counts.", "The d shells of Ba and Sc are wide enough to take in part of the neighbours' states, so their weight in the filled states and at the Fermi level can be too high.", "These states are calculated without spin–orbit coupling, which would split Ba 5p.", "The remaining notes are on the crystal's structure and ground state.", "Without a U, r²SCAN can turn an insulating oxide or halide with moments into a metal.", "r²SCAN can give a metal moments that are too large, or that the real one lacks, and can choose the wrong order."], "caution": "The crystal's structure or ground state is in some doubt; see the notes after the results.", "structure": {"cell": {"a": 28.429, "b": 5.679, "c": 4.127, "beta": 90.08}, "sites": [["Ba", "2a", 0, 0, 0], ["Ba", "2a", 0.1991, 0, 0.9861], ["Ba", "2a", 0.3995, 0, 0.9973], ["Ba", "2a", 0.6, 0, 0.9905], ["Ba", "2a", 0.7991, 0, 0.9869], ["Sc", "2a", 0.8995, 0, 0.4964], ["Ti", "2a", 0.0992, 0, 0.4639], ["Ti", "2a", 0.2998, 0, 0.4665], ["Ti", "2a", 0.4992, 0, 0.5278], ["Ti", "2a", 0.7, 0, 0.4657], ["O", "2a", 0.1003, 0, 0.021], ["O", "2a", 0.297, 0, 0.0204], ["O", "2a", 0.5019, 0, 0.9766], ["O", "2a", 0.6989, 0, 0.024], ["O", "2a", 0.8996, 0, 0.9967], ["O", "4b", 0.0519, 0.247, 0.4976], ["O", "4b", 0.1495, 0.2501, 0.5064], ["O", "4b", 0.2473, 0.253, 0.507], ["O", "4b", 0.3457, 0.2389, 0.5023], ["O", "4b", 0.4534, 0.239, 0.4924]], "relaxed_in": "r²SCAN", "starting_structure": "a guess, made by putting other elements into another crystal's structure, and relaxing or resizing it with learned potentials"}, "values": {"filled_shells": {"Ba 5p": {"electrons_per_atom": 5.9, "centre_eV": -10.07, "lower_mark_eV": -10.4, "upper_mark_eV": -8.5}, "Sc 3d": {"electrons_per_atom": 1.3, "centre_eV": -2.18, "lower_mark_eV": -4.3, "upper_mark_eV": -1.0}, "Ti 3d": {"electrons_per_atom": 2.0, "centre_eV": -2.75, "lower_mark_eV": -3.7, "upper_mark_eV": -1.5}, "O 2p": {"electrons_per_atom": 5.1, "centre_eV": -1.81, "lower_mark_eV": -3.5, "upper_mark_eV": -0.4}}, "states_at_the_fermi_level_per_eV_per_atom": 0.28, "mean_states_per_eV_per_atom_in_ranges_from_the_fermi_level": {"−1.5 to 0 eV": 0.93, "−0.3 to 0 eV": 0.68, "0 to 0.3 eV": 0.12, "0 to 1.5 eV": 0.026}, "shares_at_the_fermi_level_percent": {"O 2p": 96, "Ba 5d": 2, "the rest": 2}, "states_at_the_fermi_level_per_eV_per_atom_of_its_element": {"Ba 5d": 0.024, "Sc 3d": 0.015, "Ti 3d": 0.007, "O 2p": 0.44}}, "ground_state": {"method": "r²SCAN", "program": "our DFT code", "energy_above_hull_meV_per_atom": 19, "magnetic_order": "ferromagnetic", "kind_of_order_is_decided_in_this_method": false}, "notes_on_the_results": {"notes": ["Within 1.5 eV of the Fermi level the density of states, per eV and atom and averaged over about 0.1 eV, is highest (1.27) at −0.75 eV. It stays above half of that from −1.38 to −0.12 eV. Within 1.5 eV of the Fermi level it is lowest (0.000) at the upper end of that range.", "The remaining notes are on the crystal's structure and ground state.", "The magnetic order is undecided, since the lowest states are too close to rank with confidence.", "The ground state's Fermi level lies about 0.4 eV below a gap of about 2.5 eV, with 1 hole between them for every 25 atoms. A functional without exact exchange, or a high symmetry, can spread out a carrier that the real crystal traps."]}, "run_times": {"this_property": ["Our DFT code, r²SCAN single point with density of states, 2 runs (25 atoms, 441 k-points, 2,304-point k-mesh for the density of states, spin-polarised): 12 to 15 min each on 16 vCPUs (AMD EPYC).", "Of these, the runs added for the analysis of the shells (methods run: r²SCAN) used 3.3 vCPU-hours.", "Of these, the runs added for the analysis of the Fermi level (methods run: r²SCAN) used 4.0 vCPU-hours.", "A calculation may also rest on runs that weren't added for it."]}}